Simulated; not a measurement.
{"material": "Pm-3m ZrIr₃(100) on Pnma SrSnO₃(010)", "family": "metals on semiconductors and insulators", "design": {"substrate": "SrSnO3", "film": "ZrIr3", "fit": 1}, "method": "One abrupt interface between two stoichiometric slabs in vacuum, at 0 K, with the film strained to the substrate. Indices are on the axes of each space group's standard setting. Each crystal was relaxed beforehand in r²SCAN+rVV10 in VASP. The learned potential PET-MAD ranked its faces and endings, and with D3 chose the arrangement, and but for magnetic metals and some other magnets set the film's thinning and inner displacements and each slab's far face, which DFT holds as they are. r²SCAN+rVV10 in our DFT code (PAW, 480 eV, dipole correction) relaxed up to 6 Å on each side of the interface, and the same atoms of each slab alone, for up to three pairs of endings. The values are those of the pair with the highest work of separation less the cost of its two cuts, which is the potential's less what the bare slabs gain in DFT. Band edges are those of the unstrained bulk crystals in HSE06, plus any spin–orbit shift from r²SCAN in VASP, lined up by the atoms' potentials in each slab's middle, and followed to the interface along any field there.", "check_against_measurements": {"summary": "The barriers were compared with published measurements on 249 pairs, whatever face was measured and with a pair's two barriers related by its measured gap, and were 0.45 eV off for electrons and 0.53 for holes (root mean square), with the largest misses on wide gaps. Their differences between two substrates under one metal beat predicting none, though for electrons only narrowly without the gaps of over 5 eV, but those between two metals on one substrate didn't: they were 0.44 eV off against 0.38, though 70% of those measured at 0.2 eV or more had the right sign. The works were compared with those of 62 pairs, mostly from liquid drops on ceramics or glass and then raised by 28% (the median by which the solid metals' calculated surface energies exceed their liquids' measured surface tensions), and were 0.76 J/m² too high on average, most of all on nitrides, SiC and diamond, and their differences were worse than predicting none (1.04 against 0.54 J/m²). The dipole is unchecked. Where two metals' barriers were calculated to differ by 0.65 eV or more, the measured difference was typically a third of that, so a ranking of metals is the calculation's, and may not hold in real contacts. The 25 electron barriers that were calculated at 0.6 eV or less, with 1.5 eV or more for holes, were 0.5 eV too low on average. About a fifth of the library was added after this comparison: most of its magnets, ordered alloys and semimetals, every crystal of over 24 atoms, and those with Pr, Nd or a noble gas. Eleven electron barriers with those metals, seven of them Cr's, were then 0.77 eV off, or 0.43 without Cr on BN, which was 2.2 eV too low. Three more were stopped unfinished.", "properties": {"electron barrier": {"bar": "missed, with an error in a change of substrate of 0.63 eV, against a bar of 0.40 and 1.31 for predicting no change", "least_change_taken_as_resolved": "0.65 eV"}, "hole barrier": {"bar": "missed, with an error in a change of substrate of 0.80 eV, against a bar of 0.40 and 1.71 for predicting no change", "least_change_taken_as_resolved": "0.8 eV"}}, "failed": {"a barrier's change between two metals on one substrate": "an error of 0.44 eV, against a bar of 0.40 and 0.38 for predicting no change", "work of separation": "an error in a change of 1.04 J/m², against a bar of 0.45 and 0.54 for predicting no change"}}, "known_limit": "Against measurements of liquid metals on crystals with a gap, this method's works of separation did worse than predicting no change. They are those of ideal, clean faces, and can be many times the measured ones, above all on diamond, SiC and nitrides.", "warnings": ["Nothing tests how far the two crystals would react in time, or whether this interface could be grown. Other faces, endings or oxygen contents can give very different values."], "substrate": {"formula": "SrSnO3", "space_group": "Pnma", "lattice_lengths_A": [5.719, 8.081, 5.718], "face": "(010)", "cells_in_the_ending": 1, "outer_planes_before_relaxing": "Sn₂O₂, O₂ at 0.6 Å, Sr₂O₂ at 2.3 Å", "on_the_relaxed_bare_face": "each element's outermost atom lies at a depth of 0.0 Å for O, 0.3 Å for Sn and 2.2 Å for Sr", "hse06_gap_eV": 3.57, "r2scan_rvv10_gap_without_spin_orbit_coupling_eV": 2.65, "spin_orbit_coupling_included": true, "bare_ionisation_energy_eV": 7.12, "bare_electron_affinity_eV": 3.54}, "film": {"formula": "ZrIr3", "space_group": "Pm-3m", "lattice_lengths_A": [3.943, 3.943, 3.943], "face": "(100)", "cells_in_the_ending": 1, "outer_planes_before_relaxing": "ZrIr, Ir₂ at 2.0 Å", "on_the_relaxed_bare_face": "each element's outermost atom lies at a depth of 0.0 Å for Zr and 0.0 Å for Ir", "note": "The lattice lengths are the unstrained crystal's, and the bare levels the strained film's.", "bare_work_function_eV": 4.7}, "fit": "2 cells of ZrIr₃(100) on 1 of SrSnO₃(010), with [01-1] along [001], in 32.7 Å² and 74 atoms; the film is strained by +2.6% and +2.5% in the plane and −1.9% along its normal", "values": {"electron_barrier_eV": 0.6, "hole_barrier_eV": 2.98, "work_of_separation_J_per_m2": 3.56, "shortest_distance_across_A": 2.08, "interface_dipole_eV": 0.56}, "standard_errors": {}, "definitions": {"electron_barrier_eV": "The substrate's conduction edge less the Fermi level.", "hole_barrier_eV": "The Fermi level less the substrate's valence edge.", "work_of_separation_J_per_m2": "The energy to part the interface into two relaxed slabs, with the film still strained.", "shortest_distance_across_A": "The shortest distance between an atom of the substrate and one of the film.", "interface_dipole_eV": "How far joining raises the film's levels against the substrate's, from where a common vacuum level puts them."}, "search": ["the learned potential PET-MAD, with D3's dispersion, relaxed 32 placings of 4 pairs of endings, and has a work of separation of 3.64 J/m² for this one", "SrSnO₃ ends, before relaxing and in one cell of its face, in Sn₂O₂, O₂ at 0.6 Å, Sr₂O₂ at 2.3 Å", "ZrIr₃ ends, before relaxing and in one cell of its face, in ZrIr, Ir₂ at 2.0 Å"], "other_endings": ["in the same DFT with ZrIr₃ ending in Ir₂, ZrIr at 2.0 Å, which ranks 1.08 J/m² behind: electron barrier 0.98 eV, hole barrier 2.59 eV, dipole +0.62 eV and work of separation 2.51 J/m², with a bare work function of 5.15 eV for ZrIr₃ and Ir–O nearest across (its joined cell's furthest atom, of O, moved 0.24 Å)", "in the same DFT with SrSnO₃ ending in Sr₂O₂, Sn₂O₂ at 1.9 Å, O₂ at 2.3 Å, which ranks 1.23 J/m² behind: electron barrier −0.23 eV, hole barrier 3.81 eV, dipole +3.15 eV and work of separation 2.34 J/m², with a bare ionisation energy of 5.35 eV for SrSnO₃ and Zr–O nearest across (its joined cell's furthest atom, of Sr, moved 0.29 Å; less sure, for charge in r²SCAN's own bands and a negative barrier)"], "bonding": "shortest distance across 2.08 Å (Zr–O, the film's atom first); contacts within 1.17 times their covalent radii and 0.7 Å of both atoms' shortest: Zr–O 6.1 per nm² at 2.08 Å, Ir–O 3.1 per nm² at 2.24 Å, Ir–Sn 6.1 per nm² at 2.58–2.62 Å", "structure": {"cell_A": [[5.718, 0.0, 0.0], [0.0, 5.719, 0.0], [0.0, 0.0, 43.2]], "symbols": "Sr Sr O O O O Sn Sn O O Sr Sr O O O O Sn Sn O O Sr Sr O O O O Sn Sn O O Sr Sr O O O O Sn Sn O O Sr Sr O O O O Sn Sn O O Ir Ir Zr Ir Ir Ir Zr Ir Ir Ir Zr Ir Ir Ir Zr Ir Ir Ir Zr Ir Ir Ir Zr Ir", "substrate_atoms": 50, "positions_from_the_learned_potential_A": [[2.77, 5.52, 6.78], [0.09, 2.67, 6.78], [2.56, 2.95, 6.61], [0.3, 0.09, 6.61], [4.04, 1.17, 8.41], [4.54, 4.03, 8.4], [2.87, 2.85, 8.62], [5.71, 5.71, 8.62], [1.67, 4.52, 8.9], [1.19, 1.66, 8.9], [2.84, 0.16, 10.68], [0.02, 3.02, 10.68], [3.23, 2.78, 10.65], [5.35, 5.64, 10.65], [1.24, 1.62, 12.39], [1.62, 4.47, 12.39], [0.0, 0.0, 12.67], [2.86, 2.86, 12.67], [4.48, 4.1, 12.95], [4.1, 1.24, 12.95], [2.89, 5.57, 14.69], [5.69, 2.71, 14.69], [2.48, 2.93, 14.69], [0.38, 0.07, 14.69], [4.1, 1.24, 16.43], [4.48, 4.1, 16.43], [2.86, 2.86, 16.71], [0.0, 0.0, 16.71], [1.62, 4.47, 16.99], [1.24, 1.62, 16.99], [2.83, 0.15, 18.73], [0.03, 3.01, 18.73], [3.24, 2.79, 18.73], [5.34, 5.65, 18.73], [1.26, 1.6, 20.51], [1.58, 4.45, 20.46], [0.0, 0.01, 20.74], [2.85, 2.86, 20.75], [4.43, 4.16, 21.01], [4.14, 1.29, 21.02], [2.89, 5.52, 22.63], [5.68, 2.82, 22.69], [2.43, 3.02, 22.81], [0.47, 5.68, 22.8], [4.12, 1.29, 24.05], [4.32, 4.28, 24.46], [2.96, 2.74, 24.78], [5.63, 0.13, 24.72], [1.86, 4.93, 25.41], [0.9, 2.08, 24.95], [4.85, 3.78, 36.59], [2.0, 3.79, 36.59], [3.42, 5.22, 34.78], [3.42, 2.35, 34.83], [4.85, 3.78, 32.85], [1.99, 3.78, 32.85], [3.43, 5.22, 30.95], [3.42, 2.35, 30.93], [4.86, 3.83, 28.98], [2.0, 3.82, 28.98], [3.34, 5.14, 26.85], [3.42, 2.35, 27.31], [1.99, 0.92, 36.59], [4.85, 0.93, 36.59], [0.56, 2.36, 34.78], [0.56, 5.21, 34.83], [1.99, 0.93, 32.85], [4.85, 0.93, 32.85], [0.55, 2.35, 30.92], [0.58, 5.2, 30.96], [1.99, 0.89, 28.98], [4.87, 0.88, 28.96], [0.59, 2.37, 26.99], [0.51, 5.23, 27.17]], "relaxed_positions_A": [[2.77, 5.52, 6.78], [0.09, 2.67, 6.78], [2.56, 2.95, 6.61], [0.3, 0.09, 6.61], [4.04, 1.17, 8.41], [4.54, 4.03, 8.4], [2.87, 2.85, 8.62], [5.71, 5.71, 8.62], [1.67, 4.52, 8.9], [1.19, 1.66, 8.9], [2.84, 0.16, 10.68], [0.02, 3.02, 10.68], [3.23, 2.78, 10.65], [5.35, 5.64, 10.65], [1.24, 1.62, 12.39], [1.62, 4.47, 12.39], [0.0, 0.0, 12.67], [2.86, 2.86, 12.67], [4.48, 4.1, 12.95], [4.1, 1.24, 12.95], [2.89, 5.57, 14.69], [5.69, 2.71, 14.69], [2.48, 2.93, 14.69], [0.38, 0.07, 14.69], [4.1, 1.24, 16.43], [4.48, 4.1, 16.43], [2.86, 2.86, 16.71], [0.0, 0.0, 16.71], [1.62, 4.47, 16.99], [1.24, 1.62, 16.99], [2.83, 0.15, 18.73], [0.03, 3.01, 18.73], [3.24, 2.79, 18.73], [5.34, 5.65, 18.73], [1.27, 1.59, 20.47], [1.58, 4.44, 20.43], [0.01, 0.01, 20.74], [2.85, 2.86, 20.76], [4.44, 4.16, 20.99], [4.14, 1.28, 21.0], [2.89, 5.53, 22.65], [5.68, 2.8, 22.7], [2.42, 3.01, 22.79], [0.47, 5.71, 22.78], [4.13, 1.3, 24.05], [4.34, 4.25, 24.35], [2.98, 2.76, 24.81], [5.62, 0.11, 24.72], [1.91, 4.92, 25.39], [0.94, 2.07, 24.94], [4.87, 3.76, 36.58], [2.01, 3.77, 36.58], [3.44, 5.2, 34.77], [3.44, 2.34, 34.81], [4.87, 3.77, 32.83], [2.01, 3.77, 32.83], [3.44, 5.2, 30.92], [3.43, 2.34, 30.92], [4.9, 3.82, 28.96], [1.99, 3.81, 28.95], [3.37, 5.15, 26.87], [3.44, 2.34, 27.35], [2.01, 0.9, 36.58], [4.87, 0.91, 36.58], [0.58, 2.34, 34.77], [0.58, 5.2, 34.81], [2.01, 0.91, 32.83], [4.87, 0.91, 32.83], [0.56, 2.34, 30.91], [0.58, 5.2, 30.96], [1.98, 0.87, 28.95], [4.9, 0.87, 28.94], [0.6, 2.33, 26.97], [0.54, 5.2, 27.13]], "largest_force_eV_per_A": 0.028}, "run_times": ["structure search with the learned potential PET-MAD and D3 (74 atoms): 261 s on 16 vCPUs (AMD EPYC).", "r²SCAN+rVV10 potentials and edges of a bulk crystal in our DFT code (20 atoms): 15 s on 16 vCPUs (AMD EPYC).", "HSE06 band edges of a bulk crystal in our DFT code (20 atoms): 12 s on 60 vCPUs (AMD EPYC).", "r²SCAN+rVV10 relaxation of a slab in our DFT code, 7 runs (24 to 74 atoms): 35 to 893 s each on 16 vCPUs (Intel Xeon).", "r²SCAN+rVV10 single point of a slab in our DFT code, 7 runs (24 to 74 atoms): 17 to 319 s each on 16 vCPUs (Intel Xeon)."]}